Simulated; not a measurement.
{"property": "nucleation of a metal on a surface: a small cluster, flat against heaped", "metal": "Ir", "atoms": 2, "substrate": "bare rutile TiO₂(110)", "series": ["Ir clusters on bare rutile TiO₂(110), by the number of atoms", "Clusters of 2 atoms on bare rutile TiO₂(110), by the metal", "Clusters of 2 Ir atoms, by the substrate"], "slab": "The slab was cut from the bulk crystal, with 3 trilayers, of which the lowest is held. Its back has split water, which stands in for the crystal below. Its cell has 126 atoms. Binding on this face swings with the number of layers. The slab's highest filled level lies in its lower half, about 0.3 eV inside the upper half's gap.", "method": "Plane-wave PAW DFT, with a dipole correction, a 2×2 k-mesh and 0.03 eV of Gaussian smearing, from which the energies are extrapolated to none. r²SCAN+rVV10 (cutoff 570 eV) chose the structures. PBEsol (510 eV) and rev-vdW-DF2 (510 eV) relaxed those again wherever they give a value, with no wider search. All are on r²SCAN+rVV10's lattice. HSE06+D3(BJ) (510 eV) gives single points on r²SCAN+rVV10's structures. In the DFT code each final energy had a search for lower electronic states with collinear spins, which doesn't try every magnetic order. There is no spin–orbit, zero-point or thermal term, and no vibrations were calculated. The free atom is in each method's lowest state, which needn't be the real atom's.", "search": "The learned potentials PET-MAD-S v1.6.0 and PET-OMat-S v1.0.0 (with D3) and a third one relaxed 350 random, grown and altered starts, and any that split or came within 4.3 Å of its periodic image was dropped. r²SCAN+rVV10 at 450 eV on a 1×1 k-mesh shifted off Γ began to relax 18 of their low structures, and went on with 10, of which 3 had the full settings. A potential also chose some of the relaxations' steps, but every structure here ends on DFT's own forces (at most 0.06 eV/Å, or 0.08 in the other relaxed methods).", "definitions": "A cluster is heaped if an atom sits on top of others, or stands over 1.2 Å above one and clearly further from the slab, so an upright one counts. Any other is called flat, and can be tilted, puckered or even three-dimensional. Either may be a saddle. One under which a bond of the slab has parted counts apart, as reacted. Reactions, alloying and defects weren't searched for. But for their difference, the energies are of the lower of flat and heaped, and a positive binding is a gain.", "known_errors": "This method missed our own marks against measurements. In r²SCAN+rVV10, dimers' binding on metals had a median error of 47% (0.09 eV; always guessing the measured median gives 34%), too strong in 6 of 14, with the right sign in 10 of 11 changes over 0.1 eV. Lone atoms' binding, nearly all on metals, had a median error of 26% (0.53 eV; always guessing the measured median gives 15%), too strong in 21 of 26, with the right sign in 48 of 62 changes over 0.1 eV. Whether the flat cluster of six is the lower gave the observed wetting in 50 of 59 pairs, and wrongly said 'wets' in 9 and 'does not wet' in 0, while guessing that metals alone are wetted gets 50. No nitride, silica or passivated face was among these. A search of twice the effort from another seed, on 25 random pairs of this sort, ended over 0.1 eV lower for 8 of 129 structures and as much higher for 1 (by at most 1.2 eV, or 11% of that one's binding against free atoms). It found 6 forms that the first hadn't, and missed 3. With a denser mesh (and a metal one layer thicker) or a wider sheet, the binding per atom of 12 clusters of four against free atoms moved by at most 0.09 eV (2%). Heaped less flat moved by at most 0.11 eV (10% of its mean size), but for one case whose new search missed the lowest heap, by 2.0 eV.", "energies_eV": {"heaped less flat, for the whole cluster (positive if flat is lower)": {"r²SCAN+rVV10": 1.41, "PBEsol": 1.72, "rev-vdW-DF2": 1.28, "HSE06+D3(BJ)": 1.43}, "binding per atom, against lone adatoms": {"r²SCAN+rVV10": 1.32, "HSE06+D3(BJ)": 1.31}, "binding of the last atom, against a lone adatom": {"r²SCAN+rVV10": 2.63, "HSE06+D3(BJ)": 2.63}, "energy per atom over the bulk metal": {"r²SCAN+rVV10": 3.59, "PBEsol": 3.66, "rev-vdW-DF2": 3.55}, "binding per atom, against free atoms": {"r²SCAN+rVV10": 3.99, "PBEsol": 4.72, "rev-vdW-DF2": 4.16, "HSE06+D3(BJ)": 3.73}}, "agreement_on_the_sign": {"heaped less flat, for the whole cluster (positive if flat is lower)": "all 4 methods agree", "binding per atom, against lone adatoms": "all 4 methods agree"}, "structures_in_r²SCAN+rVV10": {"surface_cell_ang": [[10.97, 0.0], [3.31, 10.46]], "flat": {"shape": "a line", "raised_atoms": 0, "distances_between_neighbours_ang": [2.54], "each_atom's_nearest_in_the_slab_ang": ["O 1.95, O 2.19", "O 1.95, O 2.19"], "heights_over_the_clean_slab's_highest_atom_but_H_ang": [0.49, 0.49], "largest_move_of_a_slab_atom_but_H_ang": 0.27, "bader_charge_e": 0.43, "atoms'_Hirshfeld_moments_muB": [0.0, 0.0], "moment_of_the_cell_muB": 0.0, "highest_filled_and_lowest_empty_level_on_the_mesh_from_the_vacuum_eV": [-5.38, -4.5], "binding_within_the_cluster_lifted_off_and_frozen_eV": 3.38, "binding_of_that_frozen_cluster_to_the_slab_eV": 4.59, "distance_to_its_periodic_image_ang": 8.9, "atoms_from_its_middle_ang": ["Ir -1.10 0.64 0.00", "Ir 1.10 -0.64 0.00"], "nearest_slab_atoms_ang": ["O -0.74 1.08 -1.86", "O 0.74 -1.08 -1.87", "O 2.99 -1.62 -0.50", "O -2.99 1.62 -0.50", "Ti 1.27 0.95 -1.74", "Ti -1.26 -0.95 -1.74", "Ti 1.94 -2.72 -1.67", "Ti -1.93 2.73 -1.67", "O 0.72 -3.48 -0.52", "O -0.72 3.48 -0.52", "O -3.20 -0.80 -1.73", "O 3.21 0.80 -1.74"]}, "heaped": {"shape": "a line", "raised_atoms": 1, "distances_between_neighbours_ang": [2.25], "each_atom's_nearest_in_the_slab_ang": ["O 4.13", "O 2.08, O 2.08"], "heights_over_the_clean_slab's_highest_atom_but_H_ang": [2.83, 0.58], "largest_move_of_a_slab_atom_but_H_ang": 0.14, "bader_charge_e": 0.25, "atoms'_Hirshfeld_moments_muB": [1.8, 0.3], "moment_of_the_cell_muB": 2.0, "highest_filled_and_lowest_empty_level_on_the_mesh_from_the_vacuum_eV": [-5.77, -4.66], "binding_within_the_cluster_lifted_off_and_frozen_eV": 4.04, "binding_of_that_frozen_cluster_to_the_slab_eV": 2.52, "distance_to_its_periodic_image_ang": 11.0, "atoms_from_its_middle_ang": ["Ir 0.00 0.00 1.13", "Ir 0.00 0.00 -1.13"], "nearest_slab_atoms_ang": ["O -0.72 0.98 -2.82", "O 0.71 -0.97 -2.82", "Ti 1.29 0.95 -3.09", "Ti -1.30 -0.94 -3.09"]}}, "states_in_HSE06+D3(BJ)": {"flat": {"moment_of_the_cell_muB": 0.0, "highest_filled_and_lowest_empty_level_on_the_mesh_from_the_vacuum_eV": [-5.75, -4.04]}, "heaped": {"moment_of_the_cell_muB": 2.0, "highest_filled_and_lowest_empty_level_on_the_mesh_from_the_vacuum_eV": [-6.15, -4.11]}, "clean slab": {"band_edges_from_the_vacuum_on_a_2x2_mesh_through_Gamma_eV": [-8.27, -4.88]}, "D3's_part_of_heaped_less_flat_which_can_jump_with_coordination_eV": 0.34}, "lone_adatom": {"binding_against_the_free_atom_eV": {"r²SCAN+rVV10": 2.67, "rev-vdW-DF2": 2.83, "HSE06+D3(BJ)": 2.42}, "in_r²SCAN+rVV10": {"each_atom's_nearest_in_the_slab_ang": ["O 1.95"], "heights_over_the_clean_slab's_highest_atom_but_H_ang": [0.71], "largest_move_of_a_slab_atom_but_H_ang": 0.28, "bader_charge_e": 0.27, "atoms'_Hirshfeld_moments_muB": [0.9], "moment_of_the_cell_muB": 1.0, "highest_filled_and_lowest_empty_level_on_the_mesh_from_the_vacuum_eV": [-6.09, -4.84]}}, "free_atom's_unpaired_electrons": {"r²SCAN+rVV10": 3.0, "PBEsol": 3.0, "rev-vdW-DF2": 3.0, "HSE06+D3(BJ)": 3.0}, "bulk_metal_cohesive_energy_eV": {"r²SCAN+rVV10": 7.58, "PBEsol": 8.38, "rev-vdW-DF2": 7.71}, "clean_slab_in_r²SCAN+rVV10": {"band_edges_from_the_vacuum_on_a_2x2_mesh_through_Gamma_eV": [-7.53, -5.3]}, "run_times": ["relaxations with a learned potential, and not DFT, 6 runs (127 to 128 atoms): 1 to 12 s each on one shared H100.", "search for a cluster's structures on the learned potential PET-MAD-S v1.6.0, 2 runs (127 to 128 atoms): 623 to 874 s each on 8 vCPUs (AMD EPYC).", "search for a cluster's structures on the learned potential PET-OMat-S v1.0.0, 2 runs (127 to 128 atoms): 380 to 776 s each on 8 vCPUs (AMD EPYC).", "r²SCAN+rVV10 points of a first look at a cluster, in the DFT code, 11 runs (127 to 128 atoms): 217 to 700 s each on 8 vCPUs (AMD EPYC, Intel Xeon).", "r²SCAN+rVV10 points of a first look at a cluster (first steps chosen on PET-MAD-S v1.6.0, corrected to them), in the DFT code, 7 runs (127 to 128 atoms): 221 to 920 s each on 8 vCPUs (AMD EPYC, Intel Xeon).", "r²SCAN+rVV10 points of a first look at a cluster (first steps chosen on PET-OMat-S v1.0.0, corrected to them), in the DFT code, 9 runs (127 to 128 atoms): 250 to 920 s each on 8 vCPUs (AMD EPYC, Intel Xeon).", "r²SCAN+rVV10 points that relax a cluster (first steps chosen on PET-MAD-S v1.6.0, corrected to them), in the DFT code, 5 runs (127 to 128 atoms): 64 to 335 s each on 8 vCPUs (AMD EPYC).", "r²SCAN+rVV10 points that relax a cluster, in the DFT code, 5 runs (127 to 128 atoms): 125 to 359 s each on 8 vCPUs (AMD EPYC).", "r²SCAN+rVV10 points that relax a cluster (first steps chosen on PET-OMat-S v1.0.0, corrected to them), in the DFT code, 4 runs (127 to 128 atoms): 103 to 567 s each on 8 vCPUs (AMD EPYC).", "r²SCAN+rVV10 points that relax a cluster, with the search for lower states (first steps chosen on PET-MAD-S v1.6.0, corrected to them), in the DFT code, 3 runs (127 to 128 atoms): 487 to 3,441 s each on 16 vCPUs (AMD EPYC, Intel Xeon).", "r²SCAN+rVV10 points that relax a cluster, with the search for lower states, in the DFT code, 2 runs (127 to 128 atoms): 627 to 2,473 s each on 16 vCPUs (AMD EPYC, Intel Xeon).", "PBEsol points that relax a cluster, with the search for lower states (first steps chosen on PET-MAD-S v1.6.0, corrected to them), in the DFT code (128 atoms): 426 s on 16 vCPUs (AMD EPYC).", "rev-vdW-DF2 points that relax a cluster, with the search for lower states (first steps chosen on PET-MAD-S v1.6.0, corrected to them), in the DFT code (128 atoms): 392 s on 16 vCPUs (Intel Xeon).", "HSE06+D3(BJ) single point of a cluster on its slab, with the search for lower states, in the DFT code, 2 runs (127 to 128 atoms): 64 to 80 s each on one H200.", "r²SCAN+rVV10 single points of a cluster lifted off its slab, with the search for lower states, in the DFT code, 2 runs (2 atoms): 167 to 519 s each on 8 vCPUs (AMD EPYC, Intel Xeon).", "PBEsol points that relax a cluster, with the search for lower states, in the DFT code, 2 runs (127 to 128 atoms): 445 to 1,009 s each on 16 vCPUs (AMD EPYC, AMD EPYC 9755).", "rev-vdW-DF2 points that relax a cluster, with the search for lower states, in the DFT code, 2 runs (127 to 128 atoms): 327 to 580 s each on 16 vCPUs (AMD EPYC, Intel Xeon).", "HSE06+D3(BJ) single point of a cluster on its slab, with the search for lower states, in the DFT code (128 atoms): 4,264 s on 32 vCPUs (AMD EPYC).", "r²SCAN+rVV10 relaxation of a clean slab (126 atoms): 274 s on 16 vCPUs (AMD EPYC).", "test of whether clusters break a slab's bonds, on the learned potential PET-MAD-S v1.6.0 (130 atoms): 488 s on 4 vCPUs (AMD EPYC).", "test of whether clusters break a slab's bonds, on the learned potential PET-OMat-S v1.0.0 (130 atoms): 444 s on 4 vCPUs (AMD EPYC).", "drawing of a cluster's random starts, 14 runs (127 to 132 atoms): 2 to 3 s each on 4 vCPUs (AMD EPYC).", "r²SCAN+rVV10 points that relax a cluster, with the search for lower states (first steps chosen on PET-OMat-S v1.0.0, corrected to them), in the DFT code (127 atoms): 881 s on 16 vCPUs (Intel Xeon).", "PBEsol relaxation of a clean slab, 2 runs (126 atoms): 44 to 120 s each on 16 vCPUs (AMD EPYC).", "rev-vdW-DF2 relaxation of a clean slab, 2 runs (126 atoms): 45 to 141 s each on 16 vCPUs (AMD EPYC).", "r²SCAN+rVV10 single point of a clean slab, with the search for lower states, in the DFT code (126 atoms): 204 s on 16 vCPUs (AMD EPYC).", "r²SCAN+rVV10 states of a free atom in the DFT code (1 atoms): 242 s on 8 vCPUs (AMD EPYC).", "r²SCAN+rVV10 relaxation of a bulk metal in the DFT code (1 atoms): 12 s on 8 vCPUs (AMD EPYC).", "r²SCAN+rVV10 single point of a clean slab, for its band edges, in the DFT code (126 atoms): 11 s on one H200.", "PBEsol single point of a clean slab, with the search for lower states, in the DFT code (126 atoms): 107 s on 16 vCPUs (AMD EPYC).", "PBEsol states of a free atom in the DFT code (1 atoms): 33 s on 8 vCPUs (AMD EPYC).", "PBEsol relaxation of a bulk metal in the DFT code (1 atoms): 8 s on 8 vCPUs (AMD EPYC).", "rev-vdW-DF2 single point of a clean slab, with the search for lower states, in the DFT code (126 atoms): 108 s on 16 vCPUs (AMD EPYC).", "rev-vdW-DF2 states of a free atom in the DFT code (1 atoms): 81 s on 8 vCPUs (AMD EPYC).", "rev-vdW-DF2 relaxation of a bulk metal in the DFT code (1 atoms): 10 s on 8 vCPUs (AMD EPYC).", "HSE06+D3(BJ) single point of a clean slab, with the search for lower states, in the DFT code (126 atoms): 60 s on one H200.", "HSE06+D3(BJ) states of a free atom in the DFT code (1 atoms): 86 s on 8 vCPUs (AMD EPYC).", "HSE06+D3(BJ) single point of a clean slab, for its band edges, in the DFT code (126 atoms): 9 s on one H200."]}